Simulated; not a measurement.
{"material": "P6₃/mmc AlTi₄N₃(0001) on F-43m ZnTe(100)", "family": "metals on semiconductors and insulators", "design": {"substrate": "ZnTe", "film": "AlTi4N3", "fit": 1}, "method": "One abrupt interface between two stoichiometric slabs in vacuum, at 0 K, with the film strained to the substrate. Indices are on the axes of each space group's standard setting. Each crystal was relaxed beforehand in r²SCAN+rVV10 in VASP. The learned potential PET-MAD ranked its faces and endings, and with D3 chose the arrangement, and but for magnetic metals and some other magnets set the film's thinning and inner displacements and each slab's far face, which DFT holds as they are. r²SCAN+rVV10 in our DFT code (PAW, 480 eV, dipole correction) relaxed up to 6 Å on each side of the interface, and the same atoms of each slab alone, for up to three pairs of endings. The values are those of the pair with the highest work of separation less the cost of its two cuts, which is the potential's less what the bare slabs gain in DFT. Band edges are those of the unstrained bulk crystals in HSE06, plus any spin–orbit shift from r²SCAN in VASP, lined up by the atoms' potentials in each slab's middle, and followed to the interface along any field there.", "check_against_measurements": {"summary": "The barriers were compared with published measurements on 249 pairs, whatever face was measured and with a pair's two barriers related by its measured gap, and were 0.45 eV off for electrons and 0.53 for holes (root mean square), with the largest misses on wide gaps. Their differences between two substrates under one metal beat predicting none, though for electrons only narrowly without the gaps of over 5 eV, but those between two metals on one substrate didn't: they were 0.44 eV off against 0.38, though 70% of those measured at 0.2 eV or more had the right sign. The works were compared with those of 62 pairs, mostly from liquid drops on ceramics or glass and then raised by 28% (the median by which the solid metals' calculated surface energies exceed their liquids' measured surface tensions), and were 0.76 J/m² too high on average, most of all on nitrides, SiC and diamond, and their differences were worse than predicting none (1.04 against 0.54 J/m²). The dipole is unchecked. Where two metals' barriers were calculated to differ by 0.65 eV or more, the measured difference was typically a third of that, so a ranking of metals is the calculation's, and may not hold in real contacts. The 25 electron barriers that were calculated at 0.6 eV or less, with 1.5 eV or more for holes, were 0.5 eV too low on average. About a fifth of the library was added after this comparison: most of its magnets, ordered alloys and semimetals, every crystal of over 24 atoms, and those with Pr, Nd or a noble gas. Eleven electron barriers with those metals, seven of them Cr's, were then 0.77 eV off, or 0.43 without Cr on BN, which was 2.2 eV too low. Three more were stopped unfinished.", "properties": {"electron barrier": {"bar": "missed, with an error in a change of substrate of 0.63 eV, against a bar of 0.40 and 1.31 for predicting no change", "least_change_taken_as_resolved": "0.65 eV"}, "hole barrier": {"bar": "missed, with an error in a change of substrate of 0.80 eV, against a bar of 0.40 and 1.71 for predicting no change", "least_change_taken_as_resolved": "0.8 eV"}}, "failed": {"a barrier's change between two metals on one substrate": "an error of 0.44 eV, against a bar of 0.40 and 0.38 for predicting no change", "work of separation": "an error in a change of 1.04 J/m², against a bar of 0.45 and 0.54 for predicting no change"}}, "known_limit": "Against measurements of liquid metals on crystals with a gap, this method's works of separation did worse than predicting no change. They are those of ideal, clean faces, and can be many times the measured ones, above all on diamond, SiC and nitrides. Our DFT code often warns that a k-mesh, which is shifted off Γ, lacks the crystal's symmetry. For 107 bulk crystals with that warning, the HSE06 gaps were within 0.1 eV of VASP's. Its effect on the slabs is untested.", "warnings": ["Nothing tests how far the two crystals would react in time, or whether this interface could be grown. Other faces, endings or oxygen contents can give very different values."], "caution": "Some of these results are doubtful; see the notes after them.", "substrate": {"formula": "ZnTe", "space_group": "F-43m", "lattice_lengths_A": [6.085, 6.085, 6.085], "face": "(100)", "cells_in_the_ending": 2, "outer_planes_before_relaxing": "Zn, Te₂ at 1.5 Å", "on_the_relaxed_bare_face": "each element's outermost atom lies at a depth of 0.0 Å for Zn and 0.0 Å for Te", "hse06_gap_eV": 2.03, "r2scan_rvv10_gap_without_spin_orbit_coupling_eV": 1.83, "spin_orbit_coupling_included": true, "bare_ionisation_energy_eV": 5.19, "bare_electron_affinity_eV": 3.15}, "film": {"formula": "AlTi4N3", "space_group": "P6_3/mmc", "lattice_lengths_A": [2.978, 2.978, 23.392], "face": "(0001)", "cells_in_the_ending": 1, "outer_planes_before_relaxing": "Ti, N at 1.2 Å, Ti at 2.4 Å", "on_the_relaxed_bare_face": "each element's outermost atom lies at a depth of 0.0 Å for Ti, 1.1 Å for N and 9.5 Å for Al", "note": "The lattice lengths are the unstrained crystal's, and the bare levels the strained film's.", "bare_work_function_eV": 4.91}, "fit": "15 cells of AlTi₄N₃(0001) on 6 of ZnTe(100), with [11-20] along [01-1], in 111.1 Å² and 192 atoms; the film is strained by +0.1% and −3.7% in the plane and +1.3% along its normal", "values": {"electron_barrier_eV": 0.68, "hole_barrier_eV": 1.35, "work_of_separation_J_per_m2": 2.23, "shortest_distance_across_A": 2.6, "interface_dipole_eV": 1.07}, "standard_errors": {"work_of_separation_J_per_m2": 0.09, "electron_barrier_eV": 0.45, "hole_barrier_eV": 0.45, "interface_dipole_eV": 0.94, "shortest_distance_across_A": 0.01}, "definitions": {"electron_barrier_eV": "The substrate's conduction edge less the Fermi level.", "hole_barrier_eV": "The Fermi level less the substrate's valence edge.", "work_of_separation_J_per_m2": "The energy to part the interface into two relaxed slabs, with the film still strained.", "shortest_distance_across_A": "The shortest distance between an atom of the substrate and one of the film.", "interface_dipole_eV": "How far joining raises the film's levels against the substrate's, from where a common vacuum level puts them.", "standard_errors": "Rough allowances for tied endings, a field in a slab, charge in r²SCAN's bands or a semimetal's gap on the k-mesh. They aren't statistical, and leave out the method's own error."}, "search": ["the learned potential PET-MAD, with D3's dispersion, relaxed 32 placings of 4 pairs of endings, and has a work of separation of 2.50 J/m² for this one", "ZnTe(100) is made neutral by a partly filled outer plane, and ends, before relaxing and in 2 cells of its face, in Zn, Te₂ at 1.5 Å", "AlTi₄N₃ ends, before relaxing and in one cell of its face, in Ti, N at 1.2 Å, Ti at 2.4 Å"], "other_endings": ["in the same DFT with ZnTe ending in Te, Zn₂ at 1.5 Å, which ranks 0.06 J/m² behind: electron barrier 1.58 eV, hole barrier 0.46 eV, dipole −0.80 eV and work of separation 2.40 J/m², with a bare ionisation energy of 6.17 eV for ZnTe and Ti–Zn nearest across (its joined cell's furthest atom, of Zn, moved 2.08 Å; less sure, for a rearranged joined cell)", "another pair of endings ties with the first, in this ranking or in the potential's alone, so its values could have come first"], "bonding": "shortest distance across 2.60 Å (Ti–Zn, the film's atom first); contacts within 1.17 times their covalent radii and 0.7 Å of both atoms' shortest: Ti–Zn 8.1 per nm² at 2.60–2.94 Å, Ti–Te 16.2 per nm² at 2.64–3.03 Å", "structure": {"cell_A": [[0.0, 8.606, 0.0], [-12.909, -4.303, 0.0], [0.0, 0.0, 40.96]], "symbols": "Zn Te Te Zn Zn Te Te Zn Zn Te Te Zn Zn Te Te Zn Zn Te Te Zn Zn Te Te Zn Zn Te Te Zn Zn Te Te Zn Zn Te Te Zn Zn Te Te Zn Zn Te Te Zn Zn Te Te Zn Zn Te Te Zn Zn Te Te Zn Zn Te Te Zn Zn Te Te Zn Zn Te Te Zn Zn Te Te Zn Al Ti N Ti N Ti N Ti Al Ti N Ti N Ti N Ti Al Ti N Ti N Ti N Ti Al Ti N Ti N Ti N Ti Al Ti N Ti N Ti N Ti Al Ti N Ti N Ti N Ti Al Ti N Ti N Ti N Ti Al Ti N Ti N Ti N Ti Al Ti N Ti N Ti N Ti Al Ti N Ti N Ti N Ti Al Ti N Ti N Ti N Ti Al Ti N Ti N Ti N Ti Al Ti N Ti N Ti N Ti Al Ti N Ti N Ti N Ti Al Ti N Ti N Ti N Ti", "substrate_atoms": 72, "positions_from_the_learned_potential_A": [[-0.0, 0.01, 6.73], [-8.6, -2.43, 6.78], [-8.6, 2.44, 6.78], [-10.75, -2.15, 8.37], [-10.76, 2.15, 8.37], [-10.77, 4.3, 9.91], [-6.44, 4.3, 9.91], [0.0, 0.0, 11.43], [-8.61, 4.3, 11.43], [-8.61, -2.15, 12.95], [-8.61, 2.15, 12.95], [-10.76, -2.15, 14.47], [-10.76, 2.15, 14.47], [-10.76, 4.3, 15.99], [-6.45, 4.3, 15.99], [0.0, 0.0, 17.52], [-8.61, 4.3, 17.52], [-8.61, -2.11, 19.15], [-8.64, 2.12, 19.04], [-10.71, -2.16, 20.74], [-10.74, 2.15, 20.62], [-10.22, 4.26, 22.34], [-5.91, 5.24, 22.56], [-7.58, 2.84, 22.66], [-4.31, 4.31, 6.73], [-12.9, 1.87, 6.78], [-12.91, -1.86, 6.78], [-2.15, 6.45, 8.37], [-2.15, 2.15, 8.37], [-2.16, 4.3, 9.91], [-10.74, 0.0, 9.91], [-4.3, 4.3, 11.43], [0.0, 4.3, 11.43], [0.0, 6.45, 12.95], [0.0, 2.15, 12.95], [-2.15, 6.45, 14.47], [-2.15, 2.15, 14.47], [-2.15, 4.3, 15.99], [-10.76, 0.0, 15.99], [-4.3, 4.3, 17.52], [0.0, 4.3, 17.52], [-12.89, 2.16, 19.08], [-12.8, -2.16, 19.1], [-2.2, 6.28, 20.51], [-2.07, 1.83, 20.41], [-2.73, 3.13, 22.56], [-10.77, 0.01, 22.36], [-1.16, 5.58, 22.62], [-8.61, 0.01, 6.73], [-4.3, 1.87, 6.78], [-4.3, 6.74, 6.78], [-6.45, 2.15, 8.37], [-6.45, -2.15, 8.37], [-6.47, 0.0, 9.91], [-2.14, 0.0, 9.91], [-8.61, 0.0, 11.43], [-4.3, 0.0, 11.43], [-4.3, 2.15, 12.95], [-4.3, 6.45, 12.95], [-6.45, 2.15, 14.47], [-6.45, 6.45, 14.47], [-6.45, 0.0, 15.99], [-2.15, 0.0, 15.99], [-8.61, 0.0, 17.52], [-4.3, 0.0, 17.52], [-4.31, 2.13, 19.05], [-4.36, 6.48, 19.01], [-6.44, 2.47, 20.58], [-6.47, -1.73, 20.57], [-5.89, 0.25, 22.46], [-0.82, 0.11, 22.49], [-3.29, 7.0, 22.62], [-2.63, -0.03, 34.23], [-1.75, 1.41, 31.99], [-3.46, 1.41, 30.82], [-2.59, -0.03, 29.61], [-1.71, 1.4, 28.34], [-3.44, 1.4, 27.08], [-2.55, -0.02, 25.87], [-1.73, 1.45, 24.68], [-5.22, 1.41, 34.23], [-4.33, 2.84, 31.99], [-6.04, 2.84, 30.82], [-5.17, 1.41, 29.61], [-4.29, 2.84, 28.36], [-6.0, 2.83, 27.11], [-5.15, 1.4, 25.89], [-4.31, 2.84, 24.73], [-2.63, 5.71, 34.23], [-1.75, 7.14, 31.99], [-3.46, 7.14, 30.82], [-2.59, 5.71, 29.61], [-1.71, 7.15, 28.34], [-3.43, 7.15, 27.08], [-2.55, 5.72, 25.91], [-1.68, 7.17, 24.72], [-5.22, -1.46, 34.23], [-4.33, -0.03, 31.99], [-6.04, -0.03, 30.82], [-5.17, -1.46, 29.61], [-4.3, -0.03, 28.35], [-6.0, -0.05, 27.07], [-5.14, -1.47, 25.85], [-4.28, -0.03, 24.7], [-7.8, -0.03, 34.23], [-6.91, 1.41, 31.99], [-8.62, 1.41, 30.82], [-7.75, -0.03, 29.61], [-6.88, 1.39, 28.35], [-8.61, 1.39, 27.08], [-7.71, -0.05, 25.87], [-6.87, 1.41, 24.76], [-2.63, 2.84, 34.23], [-1.75, 4.27, 31.99], [-3.46, 4.27, 30.82], [-2.59, 2.84, 29.61], [-1.71, 4.28, 28.35], [-3.44, 4.28, 27.1], [-2.59, 2.84, 25.92], [-1.7, 4.28, 24.79], [-5.22, 4.28, 34.23], [-4.33, 5.71, 31.99], [-6.04, 5.71, 30.82], [-5.17, 4.27, 29.61], [-4.3, 5.72, 28.35], [-6.01, 5.73, 27.09], [-5.14, 4.27, 25.91], [-4.26, 5.71, 24.74], [-7.8, 5.71, 34.23], [-6.91, -1.46, 31.99], [-8.62, -1.46, 30.82], [-7.75, 5.71, 29.61], [-6.89, -1.46, 28.35], [-8.6, -1.47, 27.05], [-7.72, 5.71, 25.87], [-6.86, -1.48, 24.6], [-10.38, -1.46, 34.23], [-9.49, -0.03, 31.99], [-11.2, -0.03, 30.82], [-10.33, -1.46, 29.61], [-9.47, -0.04, 28.35], [-11.17, -0.03, 27.05], [-10.31, -1.46, 25.82], [-9.39, -0.03, 24.71], [-7.8, 2.84, 34.23], [-6.91, 4.27, 31.99], [-8.62, 4.27, 30.82], [-7.75, 2.84, 29.61], [-6.88, 4.28, 28.35], [-8.61, 4.28, 27.09], [-7.74, 2.83, 25.96], [-6.85, 4.24, 24.83], [-10.38, 4.28, 34.23], [-9.49, -2.9, 31.99], [-11.2, -2.9, 30.82], [-10.33, 4.27, 29.61], [-9.47, -2.9, 28.35], [-11.18, -2.89, 27.04], [-10.28, 4.28, 25.85], [-9.42, -2.9, 24.67], [-0.05, 1.41, 34.23], [-12.08, -1.46, 31.99], [-0.88, 2.84, 30.82], [-0.01, 1.41, 29.61], [-12.04, -1.46, 28.33], [-0.84, 2.84, 27.07], [-12.89, -2.9, 25.82], [-12.02, -1.46, 24.65], [-10.38, 1.41, 34.23], [-9.49, 2.84, 31.99], [-11.2, 2.84, 30.82], [-10.33, 1.41, 29.61], [-9.46, 2.84, 28.35], [-11.17, 2.84, 27.03], [-10.3, 1.4, 25.84], [-9.4, 2.84, 24.69], [-0.05, 7.14, 34.23], [-12.08, 4.27, 31.99], [-0.88, -0.03, 30.82], [-0.01, 7.14, 29.61], [-12.04, 4.27, 28.33], [-0.83, -0.02, 27.06], [-12.87, 2.85, 25.84], [-11.98, 4.28, 24.61], [-0.05, 4.28, 34.23], [-12.08, 1.41, 31.99], [-0.88, 5.71, 30.82], [-0.01, 4.27, 29.61], [-12.03, 1.41, 28.34], [-0.82, 5.71, 27.08], [-12.87, -0.03, 25.85], [-12.04, 1.39, 24.65]], "relaxed_positions_A": [[-0.0, 0.01, 6.73], [-8.6, -2.43, 6.78], [-8.6, 2.44, 6.78], [-10.75, -2.15, 8.37], [-10.76, 2.15, 8.37], [-10.77, 4.3, 9.91], [-6.44, 4.3, 9.91], [0.0, 0.0, 11.43], [-8.61, 4.3, 11.43], [-8.61, -2.15, 12.95], [-8.61, 2.15, 12.95], [-10.76, -2.15, 14.47], [-10.76, 2.15, 14.47], [-10.76, 4.3, 15.99], [-6.45, 4.3, 15.99], [0.0, 0.0, 17.52], [-8.61, 4.3, 17.52], [-8.6, -2.11, 19.13], [-8.69, 2.12, 18.99], [-10.7, -2.15, 20.79], [-10.78, 2.1, 20.66], [-10.2, 4.23, 22.32], [-5.92, 5.26, 22.58], [-7.55, 2.92, 22.63], [-4.31, 4.31, 6.73], [-12.9, 1.87, 6.78], [-12.91, -1.86, 6.78], [-2.15, 6.45, 8.37], [-2.15, 2.15, 8.37], [-2.16, 4.3, 9.91], [-10.74, 0.0, 9.91], [-4.3, 4.3, 11.43], [0.0, 4.3, 11.43], [0.0, 6.45, 12.95], [0.0, 2.15, 12.95], [-2.15, 6.45, 14.47], [-2.15, 2.15, 14.47], [-2.15, 4.3, 15.99], [-10.76, 0.0, 15.99], [-4.3, 4.3, 17.52], [0.0, 4.3, 17.52], [-12.9, 2.16, 19.05], [-12.79, -2.16, 19.08], [-2.22, 6.24, 20.5], [-2.08, 1.91, 20.41], [-2.74, 3.13, 22.58], [-10.76, -0.01, 22.37], [-1.17, 5.59, 22.61], [-8.61, 0.01, 6.73], [-4.3, 1.87, 6.78], [-4.3, 6.74, 6.78], [-6.45, 2.15, 8.37], [-6.45, -2.15, 8.37], [-6.47, 0.0, 9.91], [-2.14, 0.0, 9.91], [-8.61, 0.0, 11.43], [-4.3, 0.0, 11.43], [-4.3, 2.15, 12.95], [-4.3, 6.45, 12.95], [-6.45, 2.15, 14.47], [-6.45, 6.45, 14.47], [-6.45, 0.0, 15.99], [-2.15, 0.0, 15.99], [-8.61, 0.0, 17.52], [-4.3, 0.0, 17.52], [-4.32, 2.13, 19.03], [-4.37, 6.49, 19.0], [-6.51, 2.52, 20.53], [-6.48, -1.69, 20.6], [-5.85, 0.27, 22.45], [-0.81, 0.09, 22.5], [-3.31, 7.01, 22.64], [-2.61, -0.03, 34.26], [-1.73, 1.41, 32.02], [-3.44, 1.41, 30.85], [-2.57, -0.03, 29.64], [-1.7, 1.4, 28.38], [-3.42, 1.39, 27.11], [-2.55, -0.01, 25.87], [-1.69, 1.43, 24.72], [-5.19, 1.41, 34.26], [-4.31, 2.84, 32.02], [-6.02, 2.84, 30.85], [-5.15, 1.41, 29.64], [-4.28, 2.84, 28.39], [-5.99, 2.83, 27.13], [-5.13, 1.4, 25.9], [-4.27, 2.84, 24.76], [-2.61, 5.71, 34.26], [-1.73, 7.14, 32.02], [-3.44, 7.14, 30.85], [-2.57, 5.71, 29.64], [-1.69, 7.15, 28.38], [-3.41, 7.15, 27.11], [-2.54, 5.72, 25.91], [-1.66, 7.16, 24.76], [-5.19, -1.46, 34.26], [-4.31, -0.03, 32.02], [-6.02, -0.03, 30.85], [-5.15, -1.46, 29.64], [-4.29, -0.03, 28.38], [-6.01, -0.04, 27.11], [-5.14, -1.46, 25.86], [-4.27, -0.02, 24.74], [-7.78, -0.03, 34.26], [-6.89, 1.41, 32.02], [-8.6, 1.41, 30.85], [-7.73, -0.03, 29.64], [-6.87, 1.4, 28.38], [-8.6, 1.4, 27.1], [-7.71, -0.03, 25.87], [-6.85, 1.41, 24.77], [-2.61, 2.84, 34.26], [-1.73, 4.28, 32.02], [-3.44, 4.28, 30.85], [-2.57, 2.84, 29.64], [-1.7, 4.28, 28.38], [-3.43, 4.29, 27.13], [-2.57, 2.85, 25.93], [-1.67, 4.28, 24.81], [-5.19, 4.28, 34.26], [-4.31, 5.71, 32.02], [-6.02, 5.71, 30.85], [-5.15, 4.28, 29.64], [-4.28, 5.72, 28.39], [-6.0, 5.72, 27.12], [-5.13, 4.27, 25.93], [-4.24, 5.69, 24.77], [-7.78, 5.71, 34.26], [-6.89, -1.46, 32.02], [-8.6, -1.46, 30.85], [-7.73, 5.71, 29.64], [-6.87, -1.46, 28.38], [-8.58, -1.47, 27.09], [-7.72, 5.71, 25.88], [-6.84, -1.47, 24.7], [-10.36, -1.46, 34.26], [-9.47, -0.03, 32.02], [-11.18, -0.03, 30.85], [-10.31, -1.46, 29.64], [-9.45, -0.03, 28.38], [-11.17, -0.03, 27.1], [-10.3, -1.46, 25.85], [-9.42, -0.04, 24.74], [-7.78, 2.84, 34.26], [-6.89, 4.28, 32.02], [-8.6, 4.28, 30.85], [-7.73, 2.84, 29.64], [-6.87, 4.28, 28.39], [-8.6, 4.29, 27.12], [-7.73, 2.83, 25.94], [-6.83, 4.26, 24.85], [-10.36, 4.28, 34.26], [-9.47, -2.9, 32.02], [-11.18, -2.9, 30.85], [-10.31, 4.28, 29.64], [-9.45, -2.9, 28.38], [-11.17, -2.9, 27.08], [-10.27, 4.28, 25.86], [-9.42, -2.9, 24.7], [-0.03, 1.41, 34.26], [-12.05, -1.46, 32.02], [-0.85, 2.84, 30.85], [0.01, 1.41, 29.64], [-12.03, -1.47, 28.38], [-0.82, 2.84, 27.11], [-12.87, -2.9, 25.85], [-12.0, -1.46, 24.72], [-10.36, 1.41, 34.26], [-9.47, 2.84, 32.02], [-11.18, 2.84, 30.85], [-10.31, 1.41, 29.64], [-9.45, 2.84, 28.38], [-11.17, 2.84, 27.07], [-10.29, 1.4, 25.85], [-9.4, 2.85, 24.71], [-0.03, 7.15, 34.26], [-12.05, 4.28, 32.02], [-0.85, -0.03, 30.85], [0.01, 7.14, 29.64], [-12.03, 4.27, 28.37], [-0.84, -0.03, 27.08], [-12.85, 2.84, 25.85], [-11.97, 4.28, 24.67], [-0.03, 4.28, 34.26], [-12.05, 1.41, 32.02], [-0.85, 5.71, 30.85], [0.01, 4.28, 29.64], [-12.02, 1.41, 28.38], [-0.82, 5.71, 27.11], [-12.85, -0.03, 25.87], [-12.01, 1.38, 24.7]], "largest_force_eV_per_A": 0.059}, "notes_on_the_results": {"warnings": ["ZnTe's bare levels, and so the dipole, are those of its partly filled plane, and may be far from a real surface's. So may the line-up, where the crystals hardly bond.", "The joined cell has rearranged, moving an atom of Zn in ZnTe by 2.1 Å, and another search could end elsewhere.", "Alone, the slab of ZnTe has rearranged, moving an atom of Zn by 1.4 Å. Its bare levels are that slab's, and the work is measured against it."]}, "run_times": ["structure search with the learned potential PET-MAD and D3 (192 atoms): 361 s on 16 vCPUs (AMD EPYC).", "r²SCAN+rVV10 potentials and edges of a bulk crystal in our DFT code (2 atoms): 4 s on 16 vCPUs (AMD EPYC).", "HSE06 band edges of a bulk crystal in our DFT code (2 atoms): 26 s on 16 vCPUs (Intel Xeon).", "r²SCAN+rVV10 relaxation of a slab in our DFT code, 5 runs (72 to 192 atoms): 52 to 902 s each on 16 vCPUs (Intel Xeon).", "r²SCAN+rVV10 single point of a slab in our DFT code, 2 runs (192 atoms): 188 to 347 s each on 60 vCPUs (AMD EPYC, Intel Xeon).", "r²SCAN+rVV10 single point of a slab in our DFT code, 3 runs (72 to 120 atoms): 151 to 188 s each on 16 vCPUs (Intel Xeon)."]}